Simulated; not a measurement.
{"film": "amorphous In–Ga–Zn oxide (In:Ga:Zn = 2:1:3)", "defect": "one H in an oxygen vacancy", "series": "Single H atoms in oxygen vacancies in amorphous In–Ga–Zn oxide (In:Ga:Zn = 2:1:3), from site to site", "method": "Plane-wave PAW DFT in our DFT code, at the one k-point (¼, ¼, ¼) and at the film's own fixed lattice. r²SCAN found the structures, with the middle of a smooth cutoff at 330 eV in the searches and then at 540 eV. HSE06, DD-PBE0 and HISS are single points at those structures, at 510 eV. DD-PBE0 has 1/ε∞ = 0.26 of exact exchange, by the film's calculated ε∞, and HISS is a double range-separated hybrid. An even number of electrons was relaxed without spin, and then tested for a lower magnetic state in r²SCAN, but in the hybrids only at saddles with a narrow gap. \"HSE06, relaxed\" is no single point, but has each structure converged again in HSE06. At each charge DFT relaxed starting structures about the site, and for a full shell that stayed there a learned potential proposed more. The lowest form at the site was taken, which needn't be the lowest in the cell. Where hops were searched, it then settled, step by step, into any lower minimum that it reaches with its electrons kept, either over less than 0.2 eV or, if that minimum is no hop away, by a way no higher than its lowest hop. Values are for the settled form unless they say otherwise. Only forms with the H on metal were searched, and a hydroxyl beside trapped electrons may lie lower. Further electrons count as the defect's if a metal within 4.2 Å of the H has a good share of them, so their trap may be a new bond beside it. Some starts at −1 moved metals or an O by 1 to 3 Å to make room for one, and how fast such a form arises is unknown. The learned potential followed up only the first round of those starts, and only where that gave a new or lower form. A hop moves an O or H by over 1.5 Å to another site, or changes what an H is bonded to. It keeps any trapped electrons at every minimum and saddle on its way, and in r²SCAN has a barrier back of at least 0.15 eV. Its barrier is r²SCAN's highest saddle over the start, with no zero-point energy or correction for images. Where it has several, those within 0.1 eV of that one were tested too, and some lower ones, as where its prefactor is large. Its rate adds the waiting time over any of them that lengthens the wait by a quarter or more in some method. An untested one may still be the slowest. A rate is along that one way, and counts no time in any minimum but the start. A hop's end may fall further. A single hop may be undone, so these aren't the activation energies of diffusion. Climbing-image nudged elastic bands (NEBs) ran towards the likeliest neighbouring minima. A saddle was sought at each hump, and any that converged was relaxed down both sides, until saddles, or NEBs with no hump, joined the two ends, or a few rounds had run. The lowest hops found are given, with each sort of end in turn. Rates are from harmonic transition-state theory with quantum modes and no thermal expansion, times Skodje and Truhlar's tunnelling factor for a parabolic barrier. A prefactor is one saddle's rate divided by exp(−barrier/kT), so it includes the zero-point energy, which the barrier leaves out. Every method's rate has r²SCAN's prefactor, in which any other mode within 15 cm⁻¹ of zero counts as 15. The modes are the whole cell's, at the lower cutoff. Structures and charges are r²SCAN's. In, Ga and Zn count as bonded to O within 2.65, 2.35 and 2.5 Å, and to H within 2.45, 2.2 and 2.25. A bond to O is broken or made if it passes that by 0.15 Å on both sides. Coordinates are in Å from the O, the vacant site, the H or the middle of two H.", "film's_making": "The film is modelled by 7 cubic, periodic and stoichiometric cells of 162 atoms, with no surface and no hydrogen of their own. A learned potential cooled each from a melt, at 10 K/ps from 1,900 to 700 K, at no pressure. 3 more of this film's cells were dropped for beginning to crystallise. r²SCAN relaxed the cells to zero pressure, though a cube keeps a shear stress of about 1 GPa, and aged them: it put a vacancy (neutral, and +2) or a proton at each O, or a hydride beside each metal atom, relaxed, undid that and relaxed again, and kept any form that was over 0.04 eV lower with no O–O or metal–metal bond. A wider search can still find lower ones. A sputtered or ALD film isn't made so, and its structure may differ.", "known_errors": "At 34 sites r²SCAN's search was repeated with twice the effort and another seed. Of their 50 lowest barriers, 37 stayed within 0.05 eV. The rest moved by a median of 24%, and three several-fold, mostly as the defect began in another form. At the full cutoff and with opposite finite differences, 12 hops' r²SCAN prefactors moved by 0.08 of a decade (root mean square; 20%), but the harmonic approximation itself wasn't tested. Converged again in cells eight times as large, in r²SCAN at the lower cutoff, 61 barriers moved by 0.10 eV (root mean square; 12% of their mean), and most where the defect rearranges the film widely. Nine more had saddles whose filled level lay over r²SCAN's conduction edge or within 0.3 eV of it, and at least four of those ionised. Even with their electrons kept at the defect, the nine fell by 25% on average (17% in HSE06 at those structures), and two by over 75%. At the same structures, 31 r²SCAN barriers differed in VASP by 0.05 eV (root mean square; 6%). Against the RPA at the same structures, 36 barriers of defects with H were on average 12% lower in r²SCAN, and 7 to 8% in HSE06 and DD-PBE0, while HISS's scattered by 12%. For 24 of bare vacancies, the root mean square difference was 5% in HSE06 and DD-PBE0, 10% in r²SCAN and 14% in HISS.", "lab_check": "We found no measured barrier or rate that is known to be this defect's, so these values are unchecked. Models of films' anneals and transistors' drift that were built on like calculations have missed their tests against measurements.", "cell": {"atoms": "In24 Ga12 Zn36 O90", "side_Å": 12.56, "film's_density_g/cm³": 6.06}, "site": "cell 6, site 121 (In2Ga), an O that was chosen at random, apart from its cell's others", "charges": [{"charge": "+1", "start": {"vacant_O_site_in_the_perfect_film": {"its_metals_(and_how_many_O_each_has)": "Ga at 1.89 Å (5 O), In at 2.09 Å (5 O), In at 2.19 Å (6 O)", "Bader_charge_e": -1.3, "electron's_potential_energy_over_the_mean_at_O_eV": 0.27}, "hydrogen_is": "H on metal", "hydrogen": [{"nearest_O_Å": 2.636, "its_metals": "In at 1.97 Å (4 O), In at 2.03 Å (5 O)", "Bader_charge_e": -0.46}]}, "search": "49 relaxations at neighbouring places, 34 NEBs and 44 saddles", "ionising": "It can give electrons to the conduction band, as it becomes a hydroxyl. In r²SCAN the lowest such way found has its top 1.20 eV over the start. That is only an upper bound, and has no rate, since the band lies well over its true edge at this k-point. That way is lower than any hop that was found at this charge, so in r²SCAN it would probably ionise first.", "hops": [{"hop": "from H on metal to a hydroxyl", "saddles_on_the_way": 2, "H_moves_Å": [2.13], "film's_change": {"furthest_move": "In by 1.31 Å", "move_over_0.5_Å": "2 In, 7 O, 2 Zn and 1 Ga", "bonds_broken": "5 In–O, 2 Ga–O and 1 Zn–O", "bonds_made": "5 In–O and 1 Ga–O"}, "saddle": {"its_unstable_mode_moves_most": "H", "hydrogen": [{"nearest_O_Å": 1.449, "next_O_Å": 2.59, "between_those_O_Å": 2.9, "nearest_O's_metals": "Ga at 1.83 Å (4 O), Zn at 1.91 Å (4 O), In at 2.22 Å (5 O)", "its_metals": "In at 1.82 Å (4 O)", "Bader_charge_e": 0.02}], "atoms_within_3.5_Å_of_the_moving_H_xyz": "H 0.00 0.00 0.00; O -0.54 -0.69 -1.16; In 0.28 1.47 1.02; Ga -1.55 -1.94 -0.28; O 2.32 -0.87 -0.75; Zn -1.57 0.54 -2.20; O -2.09 -1.38 1.41; In 1.16 -0.95 -2.56; In 1.79 -2.37 0.57; O 1.08 1.12 -2.71; O -1.67 2.12 1.68; O -0.25 -3.28 -0.14; O 0.37 3.29 -0.16; O 2.37 2.05 1.27; Zn 3.33 0.54 0.49", "imaginary_wavenumber_cm⁻¹": 844}, "end": {"hydrogen_is": "a hydroxyl", "hydrogen": [{"nearest_O_Å": 1.0, "next_O_Å": 2.44, "between_those_O_Å": 2.88, "nearest_O's_metals": "Ga at 1.89 Å (4 O), Zn at 1.96 Å (4 O), In at 2.40 Å (5 O)", "Bader_charge_e": 0.5}], "trapped_electrons": {"of_the_highest_filled_level": "In with 4 O has 25% (and gains 0.89 e)"}}, "end_over_the_start_eV": {"r²SCAN": 0.77, "HSE06": 0.86, "DD-PBE0": 0.88, "HISS": 0.98, "HSE06, relaxed": 0.86}, "barrier_eV": {"r²SCAN": 1.22, "HSE06": 1.35, "DD-PBE0": 1.36, "HISS": 1.41, "HSE06, relaxed": 1.35}, "barrier's_range_across_methods": {"eV": 0.19, "percent_of_their_mean": 14}, "zero-point_change_eV": 0.0, "rates": {"100 °C": {"prefactor_THz": 0.37, "log10_of_the_rate_per_second": {"r²SCAN": -4.9, "HSE06": -6.6, "DD-PBE0": -6.8, "HISS": -7.4, "HSE06, relaxed": -6.7}, "range_in_decades": 2.5, "H's_rate_over_D's": 1.9}, "250 °C": {"prefactor_THz": 0.27, "log10_of_the_rate_per_second": {"r²SCAN": -0.3, "HSE06": -1.6, "DD-PBE0": -1.7, "HISS": -2.1, "HSE06, relaxed": -1.6}, "range_in_decades": 1.8, "H's_rate_over_D's": 1.6}, "400 °C": {"prefactor_THz": 0.24, "log10_of_the_rate_per_second": {"r²SCAN": 2.2, "HSE06": 1.3, "DD-PBE0": 1.2, "HISS": 0.9, "HSE06, relaxed": 1.2}, "range_in_decades": 1.4, "H's_rate_over_D's": 1.5}}}, {"hop": "from H on metal to a hydroxyl", "saddles_on_the_way": 3, "H_moves_Å": [1.54], "film's_change": {"furthest_move": "In by 1.18 Å", "move_over_0.5_Å": "1 In, 5 O, 2 Ga and 2 Zn", "bonds_broken": "2 In–O, 3 Ga–O and 3 Zn–O", "bonds_made": "3 In–O, 1 Ga–O and 2 Zn–O"}, "saddle": {"its_unstable_mode_moves_most": "H", "hydrogen": [{"nearest_O_Å": 1.471, "its_metals": "Ga at 1.97 Å (4 O), In at 2.16 Å (4 O)", "Bader_charge_e": -0.14}], "atoms_within_3.5_Å_of_the_moving_H_xyz": "H 0.00 0.00 0.00; O 1.35 -0.56 -0.16; Ga -0.94 0.32 1.70; In -1.07 1.42 -1.23; In 0.40 -2.06 -1.51; O 0.95 2.31 -0.78; Zn 2.02 0.85 -1.52; O 0.70 -0.21 2.63; Zn 2.32 0.00 1.47; O -1.49 -1.61 1.93; O -0.47 2.33 1.70; O 0.92 -0.51 -2.84; Zn 0.50 -2.16 2.11; Ga 1.13 2.78 0.97; O 0.39 -3.17 0.37; O -1.87 0.07 -2.83; O -2.68 0.90 1.93", "imaginary_wavenumber_cm⁻¹": 1272}, "end": {"hydrogen_is": "a hydroxyl", "hydrogen": [{"nearest_O_Å": 0.983, "next_O_Å": 2.52, "between_those_O_Å": 2.88, "nearest_O's_metals": "Zn at 2.04 Å (4 O), Zn at 2.15 Å (5 O), In at 2.47 Å (5 O)", "Bader_charge_e": 0.48}], "trapped_electrons": {"of_the_highest_filled_level": "In with 4 O has 17% (and gains 0.59 e), Ga with 4 O has 11% (and gains 0.44 e)", "closest_of_those_metals": "In–Ga at 3.01 Å, against 3.30 in the perfect film"}}, "end_over_the_start_eV": {"r²SCAN": 0.61, "HSE06": 0.72, "DD-PBE0": 0.75, "HISS": 0.97, "HSE06, relaxed": 0.73}, "barrier_eV": {"r²SCAN": 1.4, "HSE06": 1.61, "DD-PBE0": 1.64, "HISS": 1.88, "HSE06, relaxed": 1.62}, "barrier's_range_across_methods": {"eV": 0.48, "percent_of_their_mean": 29}, "zero-point_change_eV": -0.07, "rates": {"100 °C": {"prefactor_THz": 120.0, "log10_of_the_rate_per_second": {"r²SCAN": -4.9, "HSE06": -7.7, "DD-PBE0": -8.0, "HISS": -11.3, "HSE06, relaxed": -7.8}, "range_in_decades": 6.4, "H's_rate_over_D's": 3.3}, "250 °C": {"prefactor_THz": 43.0, "log10_of_the_rate_per_second": {"r²SCAN": 0.1, "HSE06": -1.9, "DD-PBE0": -2.1, "HISS": -4.5, "HSE06, relaxed": -1.9}, "range_in_decades": 4.6, "H's_rate_over_D's": 2.0}, "400 °C": {"prefactor_THz": 30.0, "log10_of_the_rate_per_second": {"r²SCAN": 3.0, "HSE06": 1.4, "DD-PBE0": 1.2, "HISS": -0.6, "HSE06, relaxed": 1.4}, "range_in_decades": 3.6, "H's_rate_over_D's": 1.7}}}, {"hop": "H moves among the metals", "saddles_on_the_way": 1, "H_moves_Å": [4.0], "film's_change": {"furthest_move": "O by 0.49 Å", "bonds_broken": "1 Zn–O"}, "saddle": {"its_unstable_mode_moves_most": "H", "hydrogen": [{"nearest_O_Å": 2.155, "its_metals": "In at 1.71 Å (3 O), Zn at 1.77 Å (4 O)", "Bader_charge_e": -0.34}], "atoms_within_3.5_Å_of_the_moving_H_xyz": "H 0.00 0.00 0.00; In 0.80 0.71 1.33; Zn -0.98 -0.45 -1.40; O 0.07 -1.97 -0.88; O 1.65 0.14 -2.13; O -0.93 1.30 2.26; O 1.11 2.58 0.40; In 0.71 2.13 -1.76; O -1.18 1.36 -2.30; Ga -0.81 -2.87 0.40; O -2.87 -0.46 -0.96; O -1.23 -2.12 2.06; In 1.96 -1.99 -1.81; O 2.93 -1.71 0.03; Zn -2.26 2.28 1.32", "imaginary_wavenumber_cm⁻¹": 89}, "end": {"hydrogen_is": "H on metal", "hydrogen": [{"nearest_O_Å": 2.412, "its_metals": "Zn at 1.70 Å (4 O), In at 1.98 Å (4 O), In at 2.08 Å (6 O)", "Bader_charge_e": -0.47}]}, "end_over_the_start_eV": {"r²SCAN": 0.76, "HSE06": 0.74, "DD-PBE0": 0.74, "HISS": 0.72, "HSE06, relaxed": 0.73}, "barrier_eV": {"r²SCAN": 1.53, "HSE06": 1.5, "DD-PBE0": 1.49, "HISS": 1.35, "HSE06, relaxed": 1.49}, "barrier's_range_across_methods": {"eV": 0.18, "percent_of_their_mean": 13}, "zero-point_change_eV": 0.07, "rates": {"100 °C": {"prefactor_THz": 0.077, "log10_of_the_rate_per_second": {"r²SCAN": -9.8, "HSE06": -9.3, "DD-PBE0": -9.2, "HISS": -7.3, "HSE06, relaxed": -9.2}, "range_in_decades": 2.5, "H's_rate_over_D's": 0.9}, "250 °C": {"prefactor_THz": 0.13, "log10_of_the_rate_per_second": {"r²SCAN": -3.7, "HSE06": -3.3, "DD-PBE0": -3.3, "HISS": -1.9, "HSE06, relaxed": -3.2}, "range_in_decades": 1.8, "H's_rate_over_D's": 0.9}, "400 °C": {"prefactor_THz": 0.16, "log10_of_the_rate_per_second": {"r²SCAN": -0.3, "HSE06": 0.0, "DD-PBE0": 0.1, "HISS": 1.1, "HSE06, relaxed": 0.1}, "range_in_decades": 1.4, "H's_rate_over_D's": 1.0}}}]}], "note_on_the_runs": "A run of rough relaxations has up to four, with the time of all and the steps of the longest.", "run_times": ["rough r²SCAN relaxations of a search, in our DFT code, 17 runs (162 atoms): 188 to 508 s each on 8 vCPUs (AMD EPYC).", "rough r²SCAN bands, with their saddles and descents, in our DFT code, 34 runs (162 atoms): 117 to 2,715 s each on 8 vCPUs (AMD EPYC, Intel Xeon).", "r²SCAN saddle search and single point, in our DFT code, 4 runs (162 atoms): 267 to 561 s each on 8 vCPUs (AMD EPYC, Intel Xeon).", "single points in HSE06, DD-PBE0, HISS, with the search for lower states, in our DFT code, 3 runs (162 atoms): 959 to 3,242 s each on 16 vCPUs (Intel Xeon).", "HSE06 saddle search and single point, in our DFT code, 2 runs (162 atoms): 1,856 to 2,154 s each on 16 vCPUs (Intel Xeon).", "r²SCAN relaxation and single point, in our DFT code, 3 runs (162 atoms): 171 to 561 s each on 8 vCPUs (AMD EPYC, Intel Xeon).", "HSE06 relaxation and single point, in our DFT code (162 atoms): 646 s on 16 vCPUs (Intel Xeon).", "the whole cell's rough r²SCAN force constants, by finite differences, in our DFT code, 4 runs (162 atoms): 175 to 186 s each on one H100.", "single points in HSE06, DD-PBE0, HISS, with the search for lower states, in our DFT code, 3 runs (162 atoms): 42 to 49 s each on one H100.", "HSE06 saddle search and single point, in our DFT code (162 atoms): 29 s on one H100.", "HSE06 relaxation and single point, in our DFT code, 2 runs (162 atoms): 23 s each on one H100."]}